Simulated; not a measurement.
{"subject": "Diffusion of P along the Σ5 (210)[001] symmetric tilt boundary of Ir (fcc)", "series": ["Solutes and the host's own atoms diffusing along the Σ5 (210)[001] symmetric tilt boundary of Ir (fcc), in which the moving element changes", "Diffusion of P along grain boundaries of Ir (fcc), in which the boundary changes", "Diffusion of P along the Σ5 (210)[001] symmetric tilt boundary of metals, in which the host changes"], "method": "Plane-wave PAW r²SCAN, at a cutoff of 570 eV, with no spin–orbit coupling, zero-point energy, tunnelling or entropy. The periodic cell has 150 sites and one defect, 8.6 Å from its images. Its size is fixed, as are the atoms at its second boundary, 13.3 Å away. The perfect crystal's cell has 108 sites, and meshes that are about as dense. A learned potential proposed the defect's forms and the hops between them, some of several atoms at once, within about 4.5 Å of the boundary. An optimiser of ours then relaxed on r²SCAN's forces the forms that might be lowest, and the forms and saddles of the lowest routes, aiming at 0.03 eV/Å, on 5 k-points and with a Gaussian smearing of 0.25 eV. Those runs had no spin. It passed by those of the host's hops that the potential, corrected by the case's DFT results, put about 0.3 eV or more under their route's top. Hops in which atoms pass from site to site in a ring round the cell were left out. Each relaxed hop was traced from end to end, in steps that move no atom by more than about 1 Å, so a short one may have no points but its ends and its top. No frequencies were calculated. Each energy is a single point on 25 k-points, with a search for lower electronic states, extrapolated from a smearing of 0.15 eV. There the program solves a few k-points and interpolates to the rest, and the search's trials take a coarser mesh. The other methods are such single points on r²SCAN's deciding structures, on 25 k-points, scaled to their own volume of Ir: PBEsol (330 eV, lengths × 0.9959) and RPBE (330 eV, lengths × 1.011). Lengths, charges and moments are r²SCAN's. A route is a chain of hops that carries P on without end, at least partly along the named direction, and its migration barrier is its highest point over that defect's lowest form. A guest and its vacancy or extra atom travel together, within about half the cell's width, so routes on which they part are left out. Each activation energy counts from the lowest state in its own cell, so where the boundary binds the mover it can have a higher one than the crystal and still carry more. An activation energy adds the cost of forming that defect from the lowest state of P in the same cell, with the host's atoms taken from or given to the perfect crystal.", "known_errors": "In random cases without a gap, a second search, twice as hard and on another potential, changed the easiest direction's value by 0.03 eV on average (2% of the mean value), and by over 0.1 eV in 4 of 32, and the other direction's by 0.02 eV on average (1% of the mean value), and by over 0.1 eV in 3 of 32. In tests, mostly of metals' grain boundaries, a new search in a cell of about twice the area changed the easiest direction's value by 0.15 eV on average (8% of the mean value), and by over 0.1 eV in 7 of 12, and the other direction's by 0.13 eV on average (6% of the mean value), and by over 0.1 eV in 3 of 11. One ordered boundary or interface at 0 K isn't a real one, which is more disordered and has many routes.", "lab_check": "This sort missed its lab check, of activation energies in metals. Differences between guests in one metal were off by 0.41 eV, or 148% of their measured size. Differences between metals' self-diffusion were off by 0.50 eV, or 54% of their measured size. Most guests' measurements are of the triple product, which includes segregation, and were compared with the route's top over the guest in the perfect crystal. The median of three of our higher-energy boundaries stood for a polycrystal. Each was taken in its easiest direction, though a real polycrystal needs the harder ones too.", "clean_boundary": {"method": "r²SCAN", "crystal": "fcc", "sigma": 5, "disorientation_deg": 36.87, "energy_J_m2": 1.634, "excess_volume_A": 0.4, "work_of_separation_J_m2": 5.07, "roomiest_hole_radius_A": 2.25, "roomiest_hole_radius_in_the_bulk_A": 1.92, "repeat_in_coincidence_cells": 1, "found_by": "A search of 5,099 trials on interatomic potentials, ranked by the learned PET-MAD, varied the grains' slide, the boundary's number of atoms and its repeat, at the crystal's composition. r²SCAN relaxed the lowest candidates, and this is the lowest of those that ended soundly, or the simplest that ties with it."}, "in_the_perfect_crystal": [{"defect": "P on a site", "searched": {"PET-MAD": {"starts": 5, "forms": 1}, "r²SCAN": {"forms": 1}}, "forms": [{"form": "A", "P": {"neighbours_A": {"Ir": [2.43, 2.43, 2.43, 2.44]}, "next_atom_beyond_those_A": 2.73, "Voronoi_volume_A3": 14.0, "from_the_nearest_Ir_site_A": 0.44, "Bader_charge_e": 0.17}, "over_the_lowest_form_eV": {"r²SCAN": 0.0}}], "lowest_form_over_the_lowest_state_of_P_here_eV": {"r²SCAN": 0.0, "PBEsol": 0.0, "RPBE": 0.0}}, {"defect": "P in place of Ir, with one Ir vacancy", "searched": {"PET-MAD": {"starts": 20, "forms": 5, "paths": 14}, "r²SCAN": {"forms": 1, "paths": 1}}, "forms": [{"form": "A", "P": {"neighbours_A": {"Ir": [2.29, 2.29, 2.29, 2.29]}, "next_atom_beyond_those_A": 3.05, "Voronoi_volume_A3": 16.6, "from_the_nearest_Ir_site_A": 1.36, "Bader_charge_e": 0.39}, "emptiest_Ir_site_before_it_was_emptied": {"neighbours_A": {"Ir": [2.72, 2.72, 2.72, 2.72, 2.72, 2.72, 2.72, 2.72, 2.72, 2.72, 2.72, 2.72]}, "next_atom_beyond_those_A": 3.84, "Voronoi_volume_A3": 14.2}, "nearest_atom_to_that_site_now_A": 1.36, "P_to_that_A": 1.36, "over_the_lowest_form_eV": {"r²SCAN": 0.0}}], "lowest_form_over_the_lowest_state_of_P_here_eV": {"r²SCAN": 0.58, "PBEsol": 1.0, "RPBE": 0.66}, "main_hops": [{"hop": 1, "between_forms": ["A", "A"], "atoms_that_move_A": [["Ir", 2.6], ["P", 1.36]], "P_at_the_top": {"neighbours_A": {"Ir": [2.22, 2.35, 2.35, 2.35, 2.35]}, "next_atom_beyond_those_A": 2.78, "Voronoi_volume_A3": 12.6, "Bader_charge_e": 0.3}, "top_over_its_two_ends_eV": {"r²SCAN": [1.55, 1.55]}, "top_over_the_lowest_form_eV": {"r²SCAN": 1.55}}], "lowest_route_in_any_direction": {"hops_in_a_repeat": 2, "repeat_A": 2.72, "highest_hop": 1, "migration_barrier_eV": {"r²SCAN": 1.55, "PBEsol": 1.59, "RPBE": 1.4}}}, {"defect": "P as an interstitial, or on a site beside an interstitial Ir atom", "not_calculated": "The learned potential put this defect's forms, and any routes that it found, over 1 eV above another's."}], "at_the_boundary": [{"defect": "P on a site", "searched": {"PET-MAD": {"starts": 26, "forms": 11}, "r²SCAN": {"forms": 3}}, "forms": [{"form": "A", "P": {"height_A": 1.2, "neighbours_A": {"Ir": [2.28, 2.36, 2.36, 2.43, 2.44, 2.73, 2.74]}, "next_atom_beyond_those_A": 3.22, "Voronoi_volume_A3": 14.1, "from_the_nearest_Ir_site_A": 0.58, "Bader_charge_e": 0.24}, "over_the_lowest_form_eV": {"r²SCAN": 0.0}}], "lowest_form_over_the_lowest_state_of_P_here_eV": {"r²SCAN": 0.0, "PBEsol": 0.0, "RPBE": 0.0}}, {"defect": "P in place of Ir, with one Ir vacancy", "searched": {"PET-MAD": {"starts": 224, "forms": 254, "paths": 1163}, "r²SCAN": {"forms": 23, "paths": 14, "further_tops_looked_at": 18}}, "forms": [{"form": "A", "P": {"height_A": 0.22, "neighbours_A": {"Ir": [2.19, 2.29, 2.33, 2.33, 2.37]}, "next_atom_beyond_those_A": 2.83, "Voronoi_volume_A3": 14.1, "from_the_nearest_Ir_site_A": 2.12, "Bader_charge_e": 0.32}, "emptiest_Ir_site_before_it_was_emptied": {"height_A": 1.23, "neighbours_A": {"Ir": [2.41, 2.62, 2.62, 2.63, 2.64, 2.69, 2.69, 2.81, 2.87, 2.87]}, "next_atom_beyond_those_A": 3.68, "Voronoi_volume_A3": 15.0}, "nearest_atom_to_that_site_now_A": 2.18, "P_to_that_A": 2.22, "over_the_lowest_form_eV": {"r²SCAN": 0.0}}, {"form": "B", "P": {"height_A": 1.05, "neighbours_A": {"Ir": [2.29, 2.35, 2.35, 2.37, 2.37]}, "next_atom_beyond_those_A": 3.18, "Voronoi_volume_A3": 16.6, "from_the_nearest_Ir_site_A": 1.0, "Bader_charge_e": 0.29}, "emptiest_Ir_site_before_it_was_emptied": {"height_A": 1.84, "neighbours_A": {"Ir": [2.62, 2.69, 2.69, 2.74, 2.74, 2.74, 2.75, 2.77, 2.77, 2.8, 2.8]}, "next_atom_beyond_those_A": 3.74, "Voronoi_volume_A3": 15.5}, "nearest_atom_to_that_site_now_A": 1.73, "P_to_that_A": 1.73, "over_the_lowest_form_eV": {"r²SCAN": 0.0}}, {"form": "C", "P": {"height_A": 0.15, "neighbours_A": {"Ir": [2.18, 2.29, 2.32, 2.32, 2.37]}, "next_atom_beyond_those_A": 2.84, "Voronoi_volume_A3": 14.1, "from_the_nearest_Ir_site_A": 2.12, "Bader_charge_e": 0.32}, "emptiest_Ir_site_before_it_was_emptied": {"height_A": 1.17, "neighbours_A": {"Ir": [2.41, 2.62, 2.62, 2.62, 2.64, 2.69, 2.69, 2.83, 2.85, 2.85]}, "next_atom_beyond_those_A": 3.68, "Voronoi_volume_A3": 14.9}, "nearest_atom_to_that_site_now_A": 2.18, "P_to_that_A": 2.23, "over_the_lowest_form_eV": {"r²SCAN": 0.02}}, {"form": "D", "P": {"height_A": 1.12, "neighbours_A": {"Ir": [2.33, 2.35, 2.37, 2.46, 2.49]}, "next_atom_beyond_those_A": 2.94, "Voronoi_volume_A3": 16.3, "from_the_nearest_Ir_site_A": 1.3, "Bader_charge_e": 0.27}, "emptiest_Ir_site_before_it_was_emptied": {"height_A": 1.84, "neighbours_A": {"Ir": [2.62, 2.69, 2.69, 2.74, 2.74, 2.74, 2.75, 2.77, 2.77, 2.8, 2.8]}, "next_atom_beyond_those_A": 3.74, "Voronoi_volume_A3": 15.5}, "nearest_atom_to_that_site_now_A": 1.5, "P_to_that_A": 1.5, "over_the_lowest_form_eV": {"r²SCAN": 0.85}}, {"form": "E", "P": {"height_A": 0.12, "neighbours_A": {"Ir": [2.2, 2.23, 2.3, 2.34, 2.54, 2.55]}, "next_atom_beyond_those_A": 2.78, "Voronoi_volume_A3": 13.2, "from_the_nearest_Ir_site_A": 2.12, "Bader_charge_e": 0.32}, "emptiest_Ir_site_before_it_was_emptied": {"height_A": 1.17, "neighbours_A": {"Ir": [2.41, 2.62, 2.62, 2.62, 2.64, 2.69, 2.69, 2.83, 2.85, 2.85]}, "next_atom_beyond_those_A": 3.68, "Voronoi_volume_A3": 14.9}, "nearest_atom_to_that_site_now_A": 2.24, "P_to_that_A": 3.97, "over_the_lowest_form_eV": {"r²SCAN": 0.87}}, {"form": "F", "P": {"height_A": 0.11, "neighbours_A": {"Ir": [2.2, 2.23, 2.3, 2.33, 2.53, 2.62]}, "next_atom_beyond_those_A": 2.77, "Voronoi_volume_A3": 13.3, "from_the_nearest_Ir_site_A": 2.07, "Bader_charge_e": 0.33}, "emptiest_Ir_site_before_it_was_emptied": {"height_A": 1.17, "neighbours_A": {"Ir": [2.41, 2.62, 2.62, 2.62, 2.64, 2.69, 2.69, 2.83, 2.85, 2.85]}, "next_atom_beyond_those_A": 3.68, "Voronoi_volume_A3": 14.9}, "nearest_atom_to_that_site_now_A": 2.22, "P_to_that_A": 3.91, "over_the_lowest_form_eV": {"r²SCAN": 0.89}}, {"form": "G", "P": {"height_A": 0.08, "neighbours_A": {"Ir": [2.19, 2.19, 2.22, 2.24, 2.28]}, "next_atom_beyond_those_A": 3.34, "Voronoi_volume_A3": 14.2, "from_the_nearest_Ir_site_A": 1.9, "Bader_charge_e": 0.48}, "emptiest_Ir_site_before_it_was_emptied": {"height_A": 1.23, "neighbours_A": {"Ir": [2.41, 2.62, 2.62, 2.63, 2.64, 2.69, 2.69, 2.81, 2.87, 2.87]}, "next_atom_beyond_those_A": 3.68, "Voronoi_volume_A3": 15.0}, "nearest_atom_to_that_site_now_A": 2.25, "P_to_that_A": 3.55, "over_the_lowest_form_eV": {"r²SCAN": 0.98}}], "lowest_form_over_the_lowest_state_of_P_here_eV": {"r²SCAN": 0.85, "PBEsol": 1.05, "RPBE": 0.77}, "main_hops": [{"hop": 1, "between_forms": ["D", "F"], "atoms_that_move_A": [["Ir", 2.52], ["P", 1.23]], "P_at_the_top": {"height_A": 1.28, "neighbours_A": {"Ir": [2.35, 2.35, 2.43, 2.48, 2.62, 2.85]}, "next_atom_beyond_those_A": 3.08, "Voronoi_volume_A3": 16.4, "Bader_charge_e": 0.21}, "top_over_its_two_ends_eV": {"r²SCAN": [0.73, 0.69]}, "top_over_the_lowest_form_eV": {"r²SCAN": 1.58}}, {"hop": 2, "between_forms": ["G", "E"], "atoms_that_move_A": [["P", 2.19]], "P_at_the_top": {"height_A": 0.03, "neighbours_A": {"Ir": [2.14, 2.15, 2.17]}, "next_atom_beyond_those_A": 2.49, "Voronoi_volume_A3": 14.0, "Bader_charge_e": 0.46}, "top_over_its_two_ends_eV": {"r²SCAN": [0.82, 0.92]}, "top_over_the_lowest_form_eV": {"r²SCAN": 1.8}}], "lowest_route_along_[001]": {"hops_in_a_repeat": 16, "repeat_A": {"[001]": 3.85, "[1-20]": 0.0}, "highest_hop": 1, "migration_barrier_eV": {"r²SCAN": 1.58, "PBEsol": 1.55, "RPBE": 1.48}}, "lowest_route_along_[1-20]": {"hops_in_a_repeat": 10, "repeat_A": {"[001]": 1.92, "[1-20]": 4.3}, "highest_hop": 2, "migration_barrier_eV": {"r²SCAN": 1.8, "PBEsol": 1.96, "RPBE": 1.63}}}, {"defect": "P as an interstitial, or on a site beside an interstitial Ir atom", "searched": {"PET-MAD": {"starts": 150, "forms": 52, "paths": 953}, "r²SCAN": {"forms": 7, "paths": 9, "further_tops_looked_at": 19}}, "forms": [{"form": "A", "P": {"height_A": 0.03, "neighbours_A": {"Ir": [2.21, 2.22, 2.26, 2.26, 2.32, 2.32]}, "next_atom_beyond_those_A": 3.39, "Voronoi_volume_A3": 12.2, "from_the_nearest_Ir_site_A": 1.91, "Bader_charge_e": 0.48}, "over_the_lowest_form_eV": {"r²SCAN": 0.0}}, {"form": "B", "P": {"height_A": 0.03, "neighbours_A": {"Ir": [2.28, 2.28, 2.32, 2.32, 2.33, 2.33]}, "next_atom_beyond_those_A": 3.44, "Voronoi_volume_A3": 13.5, "from_the_nearest_Ir_site_A": 1.89, "Bader_charge_e": 0.38}, "host_atoms_well_off_their_sites": 2, "over_the_lowest_form_eV": {"r²SCAN": 0.32}}, {"form": "C", "P": {"height_A": 0.97, "neighbours_A": {"Ir": [2.26, 2.28, 2.3, 2.32, 2.36]}, "next_atom_beyond_those_A": 2.85, "Voronoi_volume_A3": 13.6, "from_the_nearest_Ir_site_A": 0.81, "Bader_charge_e": 0.33}, "Ir_atom_farthest_off_a_site": {"height_A": 0.48, "neighbours_A": {"P": [2.26], "Ir": [2.41, 2.45, 2.5, 2.66, 2.67, 2.73, 2.85, 2.93]}, "next_atom_beyond_those_A": 3.4, "Voronoi_volume_A3": 13.9, "from_the_nearest_Ir_site_A": 1.63}, "P_to_that_A": 2.26, "host_atoms_well_off_their_sites": 1, "over_the_lowest_form_eV": {"r²SCAN": 1.08}}, {"form": "D", "P": {"height_A": 0.92, "neighbours_A": {"Ir": [2.26, 2.28, 2.29, 2.32, 2.36]}, "next_atom_beyond_those_A": 2.86, "Voronoi_volume_A3": 13.6, "from_the_nearest_Ir_site_A": 0.81, "Bader_charge_e": 0.33}, "Ir_atom_farthest_off_a_site": {"height_A": 0.42, "neighbours_A": {"P": [2.26], "Ir": [2.41, 2.45, 2.49, 2.66, 2.67, 2.73, 2.86, 2.93]}, "next_atom_beyond_those_A": 3.4, "Voronoi_volume_A3": 13.9, "from_the_nearest_Ir_site_A": 1.64}, "P_to_that_A": 2.26, "host_atoms_well_off_their_sites": 1, "over_the_lowest_form_eV": {"r²SCAN": 1.12}}, {"form": "E", "P": {"height_A": 1.66, "neighbours_A": {"Ir": [2.3, 2.3, 2.31, 2.31, 2.36, 2.36]}, "next_atom_beyond_those_A": 2.87, "Voronoi_volume_A3": 12.4, "from_the_nearest_Ir_site_A": 0.54, "Bader_charge_e": 0.31}, "Ir_atom_farthest_off_a_site": {"height_A": 0.15, "neighbours_A": {"P": [2.31], "Ir": [2.48, 2.5, 2.54, 2.61, 2.8, 2.82, 2.86, 2.97]}, "next_atom_beyond_those_A": 3.31, "Voronoi_volume_A3": 15.1, "from_the_nearest_Ir_site_A": 1.67}, "P_to_that_A": 2.31, "host_atoms_well_off_their_sites": 2, "over_the_lowest_form_eV": {"r²SCAN": 1.29}}, {"form": "F", "P": {"height_A": 0.09, "neighbours_A": {"Ir": [2.21, 2.28, 2.29, 2.31, 2.32, 2.37]}, "next_atom_beyond_those_A": 3.34, "Voronoi_volume_A3": 13.5, "from_the_nearest_Ir_site_A": 1.8, "Bader_charge_e": 0.41}, "host_atoms_well_off_their_sites": 1, "over_the_lowest_form_eV": {"r²SCAN": 1.38}}], "lowest_form_over_the_lowest_state_of_P_here_eV": {"r²SCAN": 0.16, "PBEsol": 0.33, "RPBE": 0.1}, "main_hops": [{"hop": 1, "between_forms": ["one that isn't listed", "C"], "atoms_that_move_A": [["P", 1.61], ["Ir", 1.58]], "P_at_the_top": {"height_A": 0.85, "neighbours_A": {"Ir": [2.21, 2.23, 2.27, 2.3, 2.35]}, "next_atom_beyond_those_A": 2.7, "Voronoi_volume_A3": 12.8, "Bader_charge_e": 0.41}, "top_over_the_lowest_form_eV": {"r²SCAN": 1.53}}, {"hop": 2, "between_forms": ["E", "C"], "atoms_that_move_A": [["Ir", 1.55], ["P", 1.07]], "P_at_the_top": {"height_A": 1.54, "neighbours_A": {"Ir": [2.3, 2.33, 2.35, 2.38, 2.4, 2.51, 2.6]}, "next_atom_beyond_those_A": 2.98, "Voronoi_volume_A3": 12.8, "Bader_charge_e": 0.25}, "top_over_its_two_ends_eV": {"r²SCAN": [0.29, 0.5]}, "top_over_the_lowest_form_eV": {"r²SCAN": 1.58}}, {"hop": 3, "between_forms": ["F", "D"], "atoms_that_move_A": [["P", 2.0]], "P_at_the_top": {"height_A": 0.55, "neighbours_A": {"Ir": [2.19, 2.25, 2.26, 2.27, 2.47, 2.7]}, "next_atom_beyond_those_A": 2.9, "Voronoi_volume_A3": 13.5, "Bader_charge_e": 0.39}, "top_over_its_two_ends_eV": {"r²SCAN": [0.38, 0.64]}, "top_over_the_lowest_form_eV": {"r²SCAN": 1.75}}, {"hop": 4, "between_forms": ["B", "A"], "atoms_that_move_A": [["Ir", 1.83], ["Ir", 1.82]], "Ir_at_the_top": {"height_A": 1.27, "neighbours_A": {"P": [2.32], "Ir": [2.42, 2.53, 2.56, 2.57, 2.68, 2.76, 2.77, 2.83, 3.05]}, "next_atom_beyond_those_A": 3.5, "Voronoi_volume_A3": 14.6, "Bader_charge_e": -0.03}, "top_over_its_two_ends_eV": {"r²SCAN": [1.57, 1.89]}, "top_over_the_lowest_form_eV": {"r²SCAN": 1.89}}], "lowest_route_along_[001]": {"hops_in_a_repeat": 4, "repeat_A": {"[001]": 3.84, "[1-20]": 0.0}, "highest_hop": 2, "migration_barrier_eV": {"r²SCAN": 1.58, "PBEsol": 1.46, "RPBE": 1.44}}, "lowest_route_along_[1-20]": {"hops_in_a_repeat": 5, "repeat_A": {"[001]": 1.92, "[1-20]": 4.3}, "highest_hop": 4, "migration_barrier_eV": {"r²SCAN": 1.89, "PBEsol": 1.91, "RPBE": 1.72}}}], "result": {"in the perfect crystal": {"carried_in_r²SCAN_by": "P in place of Ir, with one Ir vacancy", "activation_energy_eV": {"r²SCAN": 2.13, "PBEsol": 2.59, "RPBE": 2.06}}, "along [001]": {"carried_in_r²SCAN_by": "P as an interstitial, or on a site beside an interstitial Ir atom", "activation_energy_eV": {"r²SCAN": 1.74, "PBEsol": 1.79, "RPBE": 1.55}}, "along [1-20]": {"carried_in_r²SCAN_by": "P as an interstitial, or on a site beside an interstitial Ir atom", "activation_energy_eV": {"r²SCAN": 2.05, "PBEsol": 2.24, "RPBE": 1.82}}, "segregation_energy_eV_negative_if_bound": {"r²SCAN": -2.17, "PBEsol": -2.1, "RPBE": -1.96}, "easiest_top_over_the_lowest_state_in_the_perfect_crystal_eV": {"r²SCAN": -0.43, "PBEsol": -0.32, "RPBE": -0.41}, "easiest_direction_less_the_perfect_crystal_eV": {"r²SCAN": -0.39, "PBEsol": -0.8, "RPBE": -0.51}, "agreement": "The methods agree on the sign. In r²SCAN, PBEsol and RPBE the activation energy is lower along the boundary. They span 0.41 eV, or 51% of the largest.", "with_the_segregation_energy_counted": {"about": "That difference plus the segregation energy is the change in the activation energy of the flux of P, while it's dilute and in equilibrium with the perfect crystal. A strongly bound one soon fills its sites, and then gains less.", "easiest_direction_less_the_perfect_crystal_eV": {"r²SCAN": -2.56, "PBEsol": -2.91, "RPBE": -2.47}, "agreement": "The methods agree on the sign. In r²SCAN, PBEsol and RPBE that flux has a lower activation energy along the boundary. They span 0.44 eV, or 15% of the largest."}, "log10_rates": {"about": "The common logarithm of (kT/h) exp(−E/kT), per second, with that activation energy as E. The prefactor is assumed, and entropies and correlation are left out, so it may be off by a few powers of ten.", "at_100_C": {"easiest direction": {"r²SCAN": -10.6, "PBEsol": -11.3, "RPBE": -8.0, "spread": 3.3}, "perfect crystal": {"r²SCAN": -15.9, "PBEsol": -22.1, "RPBE": -14.9, "spread": 7.2}}, "at_400_C": {"easiest direction": {"r²SCAN": 0.1, "PBEsol": -0.3, "RPBE": 1.5, "spread": 1.8}, "perfect crystal": {"r²SCAN": -2.8, "PBEsol": -6.2, "RPBE": -2.3, "spread": 3.9}}}}, "structures": {"of": "P as an interstitial, or on a site beside an interstitial Ir atom, at the boundary, relaxed in r²SCAN", "cell_A": [[9.6125, 4.2988, 0.0], [0.0, 8.5976, 0.0], [0.0, 0.0, 26.6006]], "boundary_at_z_A": 13.3, "symbols": "Ir Ir Ir Ir Ir Ir Ir Ir Ir Ir Ir Ir Ir Ir Ir Ir Ir Ir Ir Ir Ir Ir Ir Ir Ir Ir Ir Ir Ir Ir Ir Ir Ir Ir Ir Ir Ir Ir Ir Ir Ir Ir Ir Ir Ir Ir Ir Ir Ir Ir Ir Ir Ir Ir Ir Ir Ir Ir Ir Ir Ir Ir Ir Ir Ir Ir Ir Ir Ir Ir Ir Ir Ir Ir Ir Ir Ir Ir Ir Ir Ir Ir Ir Ir Ir Ir Ir Ir Ir Ir Ir Ir Ir Ir Ir Ir Ir Ir Ir Ir Ir Ir Ir Ir Ir Ir Ir Ir Ir Ir Ir Ir Ir Ir Ir Ir Ir Ir Ir Ir Ir Ir Ir Ir Ir Ir Ir Ir Ir Ir Ir Ir Ir Ir Ir Ir Ir Ir Ir Ir Ir Ir Ir Ir Ir Ir Ir Ir Ir Ir P", "lowest_form_A": [[3.84, 0.48, 1.17], [3.84, 3.02, 1.84], [3.84, 3.0, 24.7], [3.84, 0.45, 25.37], [1.92, 2.21, 26.58], [5.77, 4.78, 1.17], [5.77, 7.32, 1.84], [5.77, 7.3, 24.7], [5.77, 4.75, 25.37], [3.84, 6.51, 26.58], [7.69, 9.08, 1.17], [7.69, 11.62, 1.84], [7.69, 11.59, 24.7], [7.69, 9.05, 25.37], [5.77, 10.81, 26.58], [9.61, 4.78, 1.17], [9.61, 7.32, 1.84], [9.61, 7.3, 24.7], [9.61, 4.75, 25.37], [7.69, 6.51, 26.58], [11.54, 9.08, 1.17], [11.54, 11.62, 1.84], [11.54, 11.59, 24.7], [11.54, 9.05, 25.37], [9.61, 10.81, 26.58], [1.92, 1.3, 2.74], [1.92, 3.85, 3.63], [3.85, 2.15, 4.43], [1.92, 0.43, 5.31], [1.93, 3.01, 6.2], [3.84, 1.3, 6.98], [3.85, 3.88, 7.87], [1.92, 2.15, 8.74], [3.84, 0.45, 9.56], [3.84, 3.03, 10.43], [1.9, 1.28, 11.33], [1.9, 3.83, 12.04], [1.9, 3.82, 14.5], [1.9, 1.27, 15.21], [3.84, 3.02, 16.11], [3.84, 0.44, 16.98], [1.92, 2.14, 17.8], [3.85, 3.87, 18.68], [3.84, 1.28, 19.56], [1.93, 2.99, 20.34], [1.92, 0.41, 21.24], [3.85, 2.13, 22.11], [1.92, 3.83, 22.91], [1.92, 1.28, 23.8], [3.84, 5.6, 2.73], [3.84, 8.15, 3.63], [5.77, 6.46, 4.43], [3.84, 4.73, 5.3], [3.84, 7.31, 6.2], [5.77, 5.61, 6.97], [5.77, 8.17, 7.88], [3.84, 6.45, 8.75], [5.77, 4.74, 9.53], [5.77, 7.28, 10.47], [3.82, 5.58, 11.36], [3.82, 8.11, 12.06], [5.77, 6.39, 13.27], [3.82, 8.1, 14.48], [3.82, 5.57, 15.18], [5.77, 7.27, 16.07], [5.77, 4.73, 17.01], [3.84, 6.44, 17.79], [5.77, 8.16, 18.66], [5.77, 5.59, 19.57], [3.84, 7.29, 20.34], [3.84, 4.71, 21.24], [5.77, 6.43, 22.11], [3.84, 8.13, 22.91], [3.84, 5.58, 23.81], [5.77, 9.9, 2.74], [5.77, 12.45, 3.62], [7.69, 10.75, 4.43], [5.77, 9.02, 5.31], [5.77, 11.61, 6.18], [7.69, 9.9, 6.98], [7.68, 12.48, 7.87], [5.77, 10.76, 8.72], [7.7, 9.05, 9.56], [7.7, 11.63, 10.43], [5.77, 9.8, 11.21], [5.77, 12.57, 12.02], [8.02, 10.65, 13.27], [5.77, 12.56, 14.51], [5.77, 9.79, 15.33], [7.7, 11.62, 16.11], [7.7, 9.03, 16.98], [5.77, 10.75, 17.82], [7.68, 12.47, 18.67], [7.69, 9.88, 19.56], [5.77, 11.59, 20.36], [5.77, 9.0, 21.24], [7.69, 10.73, 22.11], [5.77, 12.43, 22.92], [5.77, 9.87, 23.8], [7.69, 5.6, 2.73], [7.69, 8.15, 3.63], [9.61, 6.45, 4.44], [7.69, 4.73, 5.3], [7.69, 7.31, 6.2], [9.62, 5.6, 6.98], [9.62, 8.18, 7.88], [7.69, 6.45, 8.75], [9.61, 4.75, 9.56], [9.61, 7.31, 10.44], [7.72, 5.58, 11.36], [7.71, 8.11, 12.06], [9.61, 6.36, 13.27], [7.71, 8.1, 14.48], [7.72, 5.57, 15.18], [9.61, 7.29, 16.09], [9.61, 4.74, 16.98], [7.69, 6.44, 17.79], [9.62, 8.16, 18.66], [9.62, 5.58, 19.55], [7.69, 7.29, 20.34], [7.69, 4.71, 21.24], [9.61, 6.43, 22.1], [7.69, 8.13, 22.91], [7.69, 5.58, 23.81], [9.61, 9.9, 2.74], [9.61, 12.45, 3.63], [11.54, 10.75, 4.44], [9.61, 9.02, 5.31], [9.61, 11.61, 6.2], [11.53, 9.9, 6.98], [11.54, 12.48, 7.88], [9.62, 10.75, 8.74], [11.54, 9.05, 9.57], [11.53, 11.6, 10.45], [9.63, 9.88, 11.34], [9.63, 12.43, 12.04], [11.54, 10.66, 13.27], [9.63, 12.42, 14.5], [9.63, 9.87, 15.2], [11.53, 11.59, 16.09], [11.54, 9.04, 16.97], [9.62, 10.74, 17.8], [11.54, 12.46, 18.66], [11.53, 9.88, 19.55], [9.61, 11.59, 20.34], [9.61, 9.01, 21.23], [11.54, 10.73, 22.1], [9.61, 12.43, 22.91], [9.61, 9.87, 23.8], [3.5, 2.05, 13.27], [5.76, 2.01, 13.27]], "top_of_the_easiest_route_A": [[3.84, 0.48, 1.17], [3.84, 3.02, 1.84], [3.84, 3.0, 24.7], [3.84, 0.45, 25.37], [1.92, 2.21, 26.58], [5.77, 4.78, 1.17], [5.77, 7.32, 1.84], [5.77, 7.3, 24.7], [5.77, 4.75, 25.37], [3.84, 6.51, 26.58], [7.69, 9.08, 1.17], [7.69, 11.62, 1.84], [7.69, 11.59, 24.7], [7.69, 9.05, 25.37], [5.77, 10.81, 26.58], [9.61, 4.78, 1.17], [9.61, 7.32, 1.84], [9.61, 7.3, 24.7], [9.61, 4.75, 25.37], [7.69, 6.51, 26.58], [11.54, 9.08, 1.17], [11.54, 11.62, 1.84], [11.54, 11.59, 24.7], [11.54, 9.05, 25.37], [9.61, 10.81, 26.58], [1.93, 1.3, 2.74], [1.93, 3.85, 3.64], [3.85, 2.15, 4.44], [1.94, 0.42, 5.32], [1.94, 3.0, 6.22], [3.86, 1.29, 7.0], [3.85, 3.86, 7.9], [1.95, 2.14, 8.78], [3.86, 0.44, 9.58], [3.87, 2.98, 10.53], [1.93, 1.28, 11.43], [4.08, 1.85, 13.28], [1.19, 3.94, 13.99], [1.89, 1.39, 15.1], [3.82, 3.01, 16.03], [3.81, 0.48, 16.96], [1.91, 2.18, 17.73], [3.82, 3.88, 18.63], [3.82, 1.3, 19.55], [1.91, 3.01, 20.31], [1.91, 0.43, 21.23], [3.84, 2.14, 22.1], [1.91, 3.84, 22.9], [1.92, 1.28, 23.8], [3.85, 5.59, 2.74], [3.86, 8.15, 3.62], [5.78, 6.44, 4.44], [3.86, 4.71, 5.32], [3.86, 7.3, 6.18], [5.78, 5.58, 6.99], [5.78, 8.17, 7.88], [3.87, 6.44, 8.72], [5.81, 4.71, 9.54], [5.81, 7.31, 10.42], [3.99, 5.66, 11.22], [3.9, 8.11, 12.05], [5.79, 6.41, 13.27], [3.83, 8.14, 14.5], [3.88, 5.64, 15.29], [5.75, 7.33, 16.11], [5.75, 4.77, 16.99], [3.82, 6.48, 17.81], [5.74, 8.19, 18.66], [5.75, 5.6, 19.55], [3.83, 7.31, 20.36], [3.83, 4.72, 21.22], [5.76, 6.44, 22.1], [3.84, 8.14, 22.91], [3.84, 5.58, 23.79], [5.77, 9.9, 2.74], [5.78, 12.45, 3.63], [7.7, 10.74, 4.45], [5.78, 9.02, 5.31], [5.78, 11.59, 6.21], [7.7, 9.89, 7.01], [7.72, 12.45, 7.89], [5.79, 10.73, 8.75], [7.73, 9.01, 9.58], [7.74, 11.56, 10.45], [5.82, 9.85, 11.34], [5.87, 12.39, 12.05], [7.68, 10.69, 13.25], [5.79, 12.42, 14.51], [5.78, 9.87, 15.2], [7.67, 11.64, 16.12], [7.66, 9.06, 16.98], [5.74, 10.76, 17.78], [7.68, 12.49, 18.66], [7.66, 9.91, 19.54], [5.75, 11.61, 20.33], [5.75, 9.02, 21.23], [7.68, 10.74, 22.1], [5.76, 12.44, 22.9], [5.76, 9.88, 23.8], [7.7, 5.59, 2.74], [7.7, 8.15, 3.63], [9.62, 6.44, 4.44], [7.7, 4.71, 5.31], [7.7, 7.3, 6.2], [9.63, 5.58, 7.0], [9.63, 8.16, 7.89], [7.7, 6.42, 8.72], [9.64, 4.72, 9.58], [9.59, 7.26, 10.46], [7.7, 5.54, 11.35], [7.68, 8.08, 12.06], [9.44, 6.2, 13.27], [7.65, 8.13, 14.49], [7.65, 5.59, 15.19], [9.58, 7.31, 16.09], [9.61, 4.78, 16.96], [7.66, 6.46, 17.8], [9.6, 8.18, 18.64], [9.6, 5.6, 19.55], [7.68, 7.31, 20.33], [7.68, 4.72, 21.23], [9.6, 6.44, 22.1], [7.68, 8.14, 22.9], [7.69, 5.58, 23.8], [9.62, 9.89, 2.74], [9.62, 12.44, 3.64], [11.55, 10.74, 4.44], [9.62, 9.02, 5.32], [9.64, 11.59, 6.22], [11.56, 9.88, 7.0], [11.56, 12.46, 7.9], [9.66, 10.72, 8.78], [11.57, 9.02, 9.65], [11.57, 11.56, 10.49], [9.63, 9.81, 11.49], [9.63, 12.38, 12.05], [11.49, 10.92, 13.35], [9.55, 12.46, 14.5], [9.49, 9.96, 15.22], [11.52, 11.62, 16.06], [11.51, 9.05, 16.88], [9.61, 10.76, 17.78], [11.52, 12.49, 18.65], [11.52, 9.9, 19.52], [9.6, 11.6, 20.33], [9.6, 9.02, 21.22], [11.52, 10.73, 22.08], [9.6, 12.44, 22.91], [9.61, 9.88, 23.8], [3.51, 4.33, 13.21], [1.77, 3.6, 11.76]]}, "run_times": ["search for forms and paths on the learned potential PET-MAD, 22 runs (107 to 151 atoms): 2 to 2,491 s each on 8 vCPUs (AMD EPYC, Intel Xeon).", "search for forms and paths on the learned potential PET-MAD, 2 runs (149 to 151 atoms): 8,332 to 11,419 s each on 16 vCPUs (AMD EPYC).", "r²SCAN relaxations of forms, paths and saddles in the DFT code, 68 runs (149 to 151 atoms): 271 to 4,464 s each on 16 vCPUs (AMD EPYC, AMD EPYC 9755, Intel Xeon, Intel Xeon 6975P-C).", "r²SCAN single point, with a search for lower electronic states, in the DFT code, 21 runs (108 to 151 atoms): 42 to 87 s each on one H100.", "PBEsol stresses of the perfect crystal, for its lattice, in the DFT code (1 atoms): 5 s on 16 vCPUs (AMD EPYC).", "PBEsol single point, with a search for lower electronic states, in the DFT code, 9 runs (149 to 151 atoms): 23 to 45 s each on one H100.", "RPBE stresses of the perfect crystal, for its lattice, in the DFT code (1 atoms): 5 s on 16 vCPUs (AMD EPYC).", "RPBE single point, with a search for lower electronic states, in the DFT code, 9 runs (149 to 151 atoms): 24 to 37 s each on one H100.", "r²SCAN single point, with a search for lower electronic states, in the DFT code, 2 runs (108 to 150 atoms): 49 to 64 s each on one H200.", "PBEsol single point, with a search for lower electronic states, in the DFT code (150 atoms): 23 s on one H200.", "RPBE single point, with a search for lower electronic states, in the DFT code (150 atoms): 28 s on one H200.", "r²SCAN relaxations of forms, paths and saddles in the DFT code, 3 runs (107 to 108 atoms): 422 to 1,919 s each on 8 vCPUs (Intel Xeon).", "PBEsol single point, with a search for lower electronic states, in the DFT code, 4 runs (107 to 108 atoms): 141 to 269 s each on 8 vCPUs (AMD EPYC, AMD EPYC 9755).", "RPBE single point, with a search for lower electronic states, in the DFT code, 4 runs (107 to 108 atoms): 148 to 576 s each on 8 vCPUs (AMD EPYC, Intel Xeon).", "r²SCAN single point, with a search for lower electronic states, in the DFT code, 2 runs (107 atoms): 363 to 620 s each on 16 vCPUs (AMD EPYC)."]}